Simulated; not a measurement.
{"material": "Fm-3m NbC(100) on R-3m GeSb₂Te₄(0001)", "family": "metals on semiconductors and insulators", "design": {"substrate": "GeSb2Te4", "film": "NbC", "fit": 1}, "method": "One abrupt interface between two stoichiometric slabs in vacuum, at 0 K, with the film strained to the substrate. Indices are on the axes of each space group's standard setting. Each crystal was relaxed beforehand in r²SCAN+rVV10 in VASP. The learned potential PET-MAD ranked its faces and endings, and with D3 chose the arrangement, and but for magnetic metals and some other magnets set the film's thinning and inner displacements and each slab's far face, which DFT holds as they are. r²SCAN+rVV10 in our DFT code (PAW, 480 eV, dipole correction) relaxed up to 6 Å on each side of the interface, and the same atoms of each slab alone, for up to three pairs of endings. The values are those of the pair with the highest work of separation less the cost of its two cuts, which is the potential's less what the bare slabs gain in DFT. Band edges are those of the unstrained bulk crystals in HSE06, plus any spin–orbit shift, lined up by the atoms' potentials in each slab's middle, and followed to the interface along any field there. The spin–orbit shifts of GeSb₂Te₄ are HSE06's own, on that build. They're how far the whole zone's edges move, against the mean potential, when the coupling is turned on.", "check_against_measurements": {"summary": "The barriers were compared with published measurements on 249 pairs, whatever face was measured and with a pair's two barriers related by its measured gap, and were 0.45 eV off for electrons and 0.53 for holes (root mean square), with the largest misses on wide gaps. Their differences between two substrates under one metal beat predicting none, though for electrons only narrowly without the gaps of over 5 eV, but those between two metals on one substrate didn't: they were 0.44 eV off against 0.38, though 70% of those measured at 0.2 eV or more had the right sign. The works were compared with those of 62 pairs, mostly from liquid drops on ceramics or glass and then raised by 28% (the median by which the solid metals' calculated surface energies exceed their liquids' measured surface tensions), and were 0.76 J/m² too high on average, most of all on nitrides, SiC and diamond, and their differences were worse than predicting none (1.04 against 0.54 J/m²). The dipole is unchecked. Where two metals' barriers were calculated to differ by 0.65 eV or more, the measured difference was typically a third of that, so a ranking of metals is the calculation's, and may not hold in real contacts. The 25 electron barriers that were calculated at 0.6 eV or less, with 1.5 eV or more for holes, were 0.5 eV too low on average. About a fifth of the library was added after this comparison: most of its magnets, ordered alloys and semimetals, every crystal of over 24 atoms, and those with Pr, Nd or a noble gas. Eleven electron barriers with those metals, seven of them Cr's, were then 0.77 eV off, or 0.43 without Cr on BN, which was 2.2 eV too low. Three more were stopped unfinished.", "properties": {"electron barrier": {"bar": "missed, with an error in a change of substrate of 0.63 eV, against a bar of 0.40 and 1.31 for predicting no change", "least_change_taken_as_resolved": "0.65 eV"}, "hole barrier": {"bar": "missed, with an error in a change of substrate of 0.80 eV, against a bar of 0.40 and 1.71 for predicting no change", "least_change_taken_as_resolved": "0.8 eV"}}, "failed": {"a barrier's change between two metals on one substrate": "an error of 0.44 eV, against a bar of 0.40 and 0.38 for predicting no change", "work of separation": "an error in a change of 1.04 J/m², against a bar of 0.45 and 0.54 for predicting no change"}}, "known_limit": "Against measurements of liquid metals on crystals with a gap, this method's works of separation did worse than predicting no change. They are those of ideal, clean faces, and can be many times the measured ones, above all on diamond, SiC and nitrides. Our DFT code often warns that a k-mesh, which is shifted off Γ, lacks the crystal's symmetry. For 107 bulk crystals with that warning, the HSE06 gaps were within 0.1 eV of VASP's. Its effect on the slabs is untested.", "warnings": ["GeSb₂Te₄ is a small ordered cell, which stands for a crystal whose mixed atoms are usually disordered. Its gap and band edges may differ from a random one's by a few tenths of an eV.", "Nothing tests how far the two crystals would react in time, or whether this interface could be grown. Other faces, endings or oxygen contents can give very different values."], "caution": "Some of these results are doubtful; see the notes after them.", "substrate": {"formula": "GeSb2Te4", "space_group": "R-3m", "lattice_lengths_A": [4.26, 4.26, 41.25], "face": "(0001)", "cells_in_the_ending": 1, "outer_planes_before_relaxing": "Te, Sb at 1.7 Å", "on_the_relaxed_bare_face": "each element's outermost atom lies at a depth of 0.0 Å for Te, 1.7 Å for Sb and 5.4 Å for Ge", "hse06_gap_eV": 0.12, "r2scan_rvv10_gap_without_spin_orbit_coupling_eV": 0.31, "spin_orbit_coupling_included": true, "bare_ionisation_energy_eV": 4.6, "bare_electron_affinity_eV": 4.47}, "film": {"formula": "NbC", "space_group": "Fm-3m", "lattice_lengths_A": [4.475, 4.475, 4.475], "face": "(100)", "cells_in_the_ending": 1, "outer_planes_before_relaxing": "NbC, NbC at 2.2 Å", "on_the_relaxed_bare_face": "each element's outermost atom lies at a depth of 0.0 Å for C and 0.2 Å for Nb", "note": "The lattice lengths are the unstrained crystal's, and the bare levels the strained film's.", "bare_work_function_eV": 3.62}, "fit": "5 cells of NbC(100) on 3 of GeSb₂Te₄(0001), with [001] along [1-210], in 47.1 Å² and 102 atoms; the film is strained by −1.1% and −4.8% in the plane and +0.9% along its normal", "values": {"electron_barrier_eV": null, "hole_barrier_eV": null, "work_of_separation_J_per_m2": 0.61, "shortest_distance_across_A": 3.11, "interface_dipole_eV": null}, "standard_errors": {"electron_barrier_eV": null, "hole_barrier_eV": null, "interface_dipole_eV": null}, "definitions": {"electron_barrier_eV": "The substrate's conduction edge less the Fermi level.", "hole_barrier_eV": "The Fermi level less the substrate's valence edge.", "work_of_separation_J_per_m2": "The energy to part the interface into two relaxed slabs, with the film still strained.", "shortest_distance_across_A": "The shortest distance between an atom of the substrate and one of the film.", "interface_dipole_eV": "How far joining raises the film's levels against the substrate's, from where a common vacuum level puts them.", "standard_errors": "Rough allowances for tied endings, a field in a slab, charge in r²SCAN's bands or a semimetal's gap on the k-mesh. They aren't statistical, and leave out the method's own error."}, "search": ["the learned potential PET-MAD, with D3's dispersion, relaxed 32 placings, and has a work of separation of 0.61 J/m² for this one", "GeSb₂Te₄ ends, before relaxing and in one cell of its face, in Te, Sb at 1.7 Å", "NbC ends, before relaxing and in one cell of its face, in NbC, NbC at 2.2 Å"], "other_endings": [], "bonding": "shortest distance across 3.11 Å (C–Te, the film's atom first); contacts within 1.17 times their covalent radii and 0.7 Å of both atoms' shortest: Nb–Te 6.4 per nm² at 3.19–3.26 Å", "structure": {"cell_A": [[4.26, 0.0, 0.0], [-2.13, 11.067, 0.0], [0.0, 0.0, 53.76]], "symbols": "Te Sb Te Ge Te Sb Te Te Sb Te Ge Te Sb Te Te Sb Te Ge Te Sb Te Te Sb Te Ge Te Sb Te Te Sb Te Ge Te Sb Te Te Sb Te Ge Te Sb Te Nb C Nb C Nb C Nb C Nb C Nb C Nb C Nb C Nb C Nb C Nb C Nb C Nb C Nb C Nb C Nb C Nb C Nb C Nb C Nb C Nb C Nb C Nb C Nb C Nb C Nb C Nb C Nb C Nb C Nb C", "substrate_atoms": 42, "positions_from_the_learned_potential_A": [[0.0, 2.46, 7.41], [2.14, 1.23, 9.11], [0.0, 0.0, 11.12], [-0.0, 2.46, 12.78], [2.13, 1.23, 14.47], [2.13, 3.69, 16.47], [-0.0, 2.46, 18.17], [2.13, 1.23, 21.13], [0.0, 0.0, 22.83], [0.0, 2.46, 24.84], [2.13, 1.23, 26.53], [2.07, 3.71, 28.22], [-0.08, 2.48, 30.19], [1.98, 1.3, 31.92], [2.13, 6.15, 7.41], [0.01, 4.92, 9.11], [2.13, 3.69, 11.12], [2.13, 6.15, 12.78], [-0.0, 4.92, 14.47], [-0.0, 7.38, 16.47], [2.13, 6.15, 18.17], [-0.0, 4.92, 21.13], [2.13, 3.69, 22.83], [2.13, 6.15, 24.84], [-0.0, 4.92, 26.53], [-0.05, 7.38, 28.26], [2.21, 6.14, 30.21], [-0.09, 4.83, 31.95], [0.0, 9.84, 7.41], [2.14, 8.61, 9.11], [0.0, 7.38, 11.12], [-0.0, 9.84, 12.78], [2.13, 8.61, 14.47], [2.13, 11.07, 16.47], [-0.0, 9.84, 18.17], [2.13, 8.61, 21.13], [0.0, 7.38, 22.83], [0.0, 9.84, 24.84], [2.13, 8.61, 26.53], [-2.04, 11.05, 28.22], [-0.02, 9.84, 30.17], [2.35, 8.6, 31.94], [3.48, 1.98, 46.1], [1.35, 1.97, 46.35], [1.35, 1.97, 43.94], [3.48, 1.97, 44.01], [3.48, 1.97, 41.73], [1.35, 1.97, 41.73], [1.35, 1.98, 39.41], [3.48, 1.98, 39.49], [3.49, 2.0, 37.21], [1.36, 1.97, 37.17], [1.37, 1.97, 35.03], [3.51, 1.97, 34.84], [-0.78, 6.4, 46.1], [1.35, 6.4, 46.35], [1.35, 6.4, 43.94], [-0.78, 6.4, 44.01], [-0.78, 6.4, 41.73], [1.35, 6.4, 41.73], [1.35, 6.4, 39.41], [-0.78, 6.4, 39.5], [-0.79, 6.4, 37.24], [1.34, 6.4, 37.18], [1.34, 6.41, 35.09], [-0.79, 6.42, 34.86], [1.35, 4.19, 46.1], [-0.78, 4.19, 46.35], [-0.78, 4.19, 43.94], [1.35, 4.19, 44.01], [1.35, 4.19, 41.73], [-0.78, 4.19, 41.73], [-0.78, 4.19, 39.41], [1.35, 4.19, 39.49], [1.36, 4.17, 37.22], [-0.77, 4.2, 37.17], [-0.76, 4.2, 35.03], [1.38, 4.19, 34.84], [-0.78, 10.83, 46.1], [1.35, 10.83, 46.35], [1.35, 10.83, 43.94], [-0.78, 10.83, 44.01], [-0.78, 10.83, 41.73], [1.35, 10.83, 41.73], [1.35, 10.83, 39.41], [-0.78, 10.83, 39.5], [-0.78, 10.83, 37.24], [1.35, 10.83, 37.18], [1.35, 10.83, 35.09], [-0.79, 10.81, 34.86], [1.35, 8.62, 46.1], [-0.78, 8.62, 46.35], [-0.78, 8.61, 43.94], [1.35, 8.61, 44.01], [1.35, 8.61, 41.73], [-0.78, 8.61, 41.73], [-0.78, 8.62, 39.42], [1.35, 8.61, 39.5], [1.34, 8.62, 37.25], [-0.8, 8.61, 37.19], [-0.81, 8.62, 35.06], [1.31, 8.61, 34.9]], "relaxed_positions_A": [[0.0, 2.46, 7.41], [2.14, 1.23, 9.11], [0.0, 0.0, 11.12], [0.0, 2.46, 12.78], [2.13, 1.23, 14.47], [2.13, 3.69, 16.47], [0.0, 2.46, 18.17], [2.13, 1.23, 21.13], [0.0, 0.0, 22.83], [0.0, 2.46, 24.84], [2.13, 1.23, 26.53], [2.1, 3.69, 28.22], [-0.05, 2.49, 30.2], [2.06, 1.26, 31.92], [2.13, 6.15, 7.41], [0.01, 4.92, 9.11], [2.13, 3.69, 11.12], [2.13, 6.15, 12.78], [0.0, 4.92, 14.47], [0.0, 7.38, 16.47], [2.13, 6.15, 18.17], [0.0, 4.92, 21.13], [2.13, 3.69, 22.83], [2.13, 6.15, 24.84], [0.0, 4.92, 26.53], [-0.03, 7.37, 28.26], [2.25, 6.16, 30.22], [-0.06, 4.85, 31.97], [0.0, 9.84, 7.41], [2.14, 8.61, 9.11], [0.0, 7.38, 11.12], [0.0, 9.84, 12.78], [2.13, 8.61, 14.47], [2.13, 11.07, 16.47], [0.0, 9.84, 18.17], [2.13, 8.61, 21.13], [0.0, 7.38, 22.83], [0.0, 9.84, 24.84], [2.13, 8.61, 26.53], [-2.07, 11.05, 28.21], [-0.05, 9.86, 30.16], [2.31, 8.6, 31.96], [3.46, 1.96, 46.07], [1.33, 1.96, 46.32], [1.33, 1.96, 43.91], [3.46, 1.96, 43.98], [3.47, 1.96, 41.7], [1.34, 1.96, 41.7], [1.34, 1.95, 39.39], [3.47, 1.95, 39.46], [3.47, 1.96, 37.19], [1.34, 1.95, 37.15], [1.35, 1.94, 35.01], [3.48, 1.95, 34.88], [-0.8, 6.38, 46.07], [1.33, 6.38, 46.32], [1.33, 6.38, 43.91], [-0.8, 6.38, 43.98], [-0.79, 6.38, 41.7], [1.34, 6.38, 41.7], [1.33, 6.38, 39.4], [-0.8, 6.38, 39.46], [-0.8, 6.38, 37.2], [1.33, 6.38, 37.15], [1.33, 6.38, 35.05], [-0.8, 6.39, 34.89], [1.33, 4.17, 46.07], [-0.8, 4.17, 46.32], [-0.8, 4.17, 43.91], [1.33, 4.17, 43.98], [1.34, 4.17, 41.7], [-0.79, 4.17, 41.7], [-0.79, 4.17, 39.39], [1.34, 4.17, 39.46], [1.34, 4.16, 37.19], [-0.79, 4.17, 37.15], [-0.78, 4.17, 35.0], [1.35, 4.17, 34.88], [-0.8, 10.81, 46.07], [1.33, 10.81, 46.32], [1.33, 10.81, 43.91], [-0.8, 10.81, 43.98], [-0.79, 10.81, 41.7], [1.34, 10.81, 41.7], [1.33, 10.81, 39.4], [-0.79, 10.81, 39.47], [-0.8, 10.81, 37.2], [1.33, 10.81, 37.15], [1.33, 10.81, 35.05], [-0.8, 10.8, 34.89], [1.33, 8.6, 46.07], [-0.8, 8.6, 46.32], [-0.8, 8.6, 43.91], [1.33, 8.6, 43.98], [1.34, 8.6, 41.7], [-0.79, 8.6, 41.7], [-0.8, 8.6, 39.4], [1.33, 8.6, 39.47], [1.33, 8.6, 37.2], [-0.8, 8.59, 37.16], [-0.82, 8.59, 35.02], [1.31, 8.59, 34.91]], "largest_force_eV_per_A": 0.017}, "notes_on_the_results": {"warnings": ["Spin–orbit coupling may close or invert GeSb₂Te₄'s gap, so its edges may be out by a few tenths of an eV.", "The Fermi level has reached r²SCAN's own conduction band, whose carriers hold it back, so the barriers are less sure. The edges are read just behind the relaxed atoms.", "The comparison with measurements had no search of the whole zone, and took every spin–orbit shift from r²SCAN, so it doesn't test how the edges of GeSb₂Te₄ are found here."], "why_null": "Values of electron_barrier_eV, hole_barrier_eV and interface_dipole_eV that aren't known to be sound are left out."}, "run_times": ["structure search with the learned potential PET-MAD and D3 (102 atoms): 123 s on 16 vCPUs (AMD EPYC).", "r²SCAN+rVV10 potentials and edges of a bulk crystal in our DFT code (7 atoms): 18 s on 16 vCPUs (Intel Xeon).", "HSE06 band edges of a bulk crystal in our DFT code (7 atoms): 31 s on 16 vCPUs (AMD EPYC).", "r²SCAN+rVV10 relaxation of a slab in our DFT code, 3 runs (42 to 102 atoms): 82 to 672 s each on 16 vCPUs (AMD EPYC).", "r²SCAN+rVV10 single point of a slab in our DFT code, 3 runs (42 to 102 atoms): 42 to 262 s each on 16 vCPUs (AMD EPYC, Intel Xeon).", "HSE06 band edges of GeSb₂Te₄, at listed points and over the zone, in our DFT code (7 atoms): 35 s on 16 vCPUs (Intel Xeon).", "HSE06 band edges of GeSb₂Te₄ over the zone, without and with spin–orbit coupling, each started from r²SCAN, in our DFT code (7 atoms): 131 s on 16 vCPUs (Intel Xeon)."]}